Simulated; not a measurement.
{"title": "O dissolved in IrAl, between its sites and at its vacancies", "series": ["Light impurities in IrAl, at Al vacancies", "Light impurities in IrAl, at Ir vacancies", "Light impurities in IrAl, between the sites", "O in intermetallic compounds, at vacancies", "O in intermetallic compounds, between the sites"], "method": "Plane-wave PAW DFT in VASP 6.6.1, in a neutral periodic cell of the ideal crystal, of fixed size, with no spin–orbit coupling. The supercells have no spin, though PBEsol tested the guest's main structures for a moment. The learned potentials PET-OMat-S 1.0 and PET-MAD-S 1.6 proposed structures and shaped the optimiser's steps, and give none of the values. r²SCAN relaxed them with quicker settings: a coarse 2×2×2 k-mesh, a smearing of 0.2 eV, a cutoff of 400 eV, and softer PAW datasets, some with fewer semicore shells. Those also gave the guest's force constants, by central differences with the host held still. Its final energies are single points at 500 eV, with the recommended or harder datasets, on a 5×5×5 mesh in the coarse mesh's density (Harris's energy), extrapolated from a smearing of 0.1 eV to none. For those each structure was given any symmetry that it had within 0.1 Å, and stretched to those datasets' lattice, which was relaxed at 800 eV. r²SCAN+rVV10, PBEsol and RPBE gave single points at those structures on the coarse mesh, stretched to each one's own lattice (for r²SCAN+rVV10 only to first order, by the pressure), and take r²SCAN's correction for the mesh and its force constants. Each relaxed its own gases and elements.", "search": "Each potential relaxed the guest from starts all over the crystal and within 2.8 Å of each vacancy, and shook the lowest forms. Forms with a neighbour of another element in the vacancy, and the guest at that neighbour's site, were also sought. r²SCAN screened the unlike low ones by single points, and relaxed the likeliest. A lower form can be missed, and the guest meets no other defect or guest. Twenty random cases were searched again, harder and from another seed but with the same potentials. They gave no lower interstitial, and one trap that was 0.04 eV lower. ", "definitions": "A solution energy is that of putting one guest atom in the crystal, in the lowest form found, and is positive where that costs energy. It's static unless it has the zero-point energies, of the guest and the gas alone. At a vacancy the guest may take the empty site or lie beside it, and the removed atom joins its own pure element (face-centred cubic Al; face-centred cubic Ir), so those energies are lower in a crystal that is poor in that element, and the sites are not for one equilibrium. A binding energy is that gained when an interstitial guest meets a vacancy that is already there. A solubility is the guests per host atom in equilibrium with 1 bar of each named gas, for an ideal gas and guests that don't meet. Above about −2 it only says how far the guest's activity must fall for the solution to be dilute, and any compound that the guest forms with the host would cap it. Values at a temperature count the guest's own harmonic vibrations and its equivalent places, but not the host's vibrations, expansion, melting or changes of phase, which can be worth a decade or two. A relaxation volume is the defect's swelling of the crystal at a fixed shape: the rise in the cell's pressure times its volume, over the bulk modulus for an even scaling of the perfect crystal. A free crystal's can differ much where the crystal is anisotropic or its atoms shift under pressure, and a small one even in sign. The strain energy is roughly what the even swelling would release, and hasn't been taken off.", "known_errors": "We found no sound measurement for this sort of guest and host, so these values are unchecked. In tests, a still finer mesh moved solution and binding energies by up to 0.07 eV (6%) in eight cases, harder datasets at 600 eV by up to 0.04 eV (1%) in six, and a self-consistent density moved five solution energies by up to 0.03 eV (1%). Seventeen metals' vacancies were within 3% of a second program's. The fine mesh's own correction can be 0.6 eV (20 to 60%), so the other methods, which borrow it, aren't wholly independent. The cell's size wasn't tested. Relaxation volumes come from the coarse mesh, and were up to 12% off for five interstitials, and probably about 20% for copper's vacancy, though one doubtful test gave 50%.", "doubts": ["Some of these results are doubtful; see the notes after them."], "host": {"name": "IrAl", "structure": "CsCl type", "space_group": "Pm-3m (221)", "r²SCAN lattice constants, Å": [2.994, 2.994, 2.994], "r²SCAN bulk modulus, under a uniform stretch with no relaxation, GPa": 253, "supercell": "108 sites, about 13 Å or more from their images", "formation energy, eV per atom": {"r²SCAN": -1.07, "r²SCAN+rVV10": -1.06, "PBEsol": -0.94, "RPBE": -0.94}, "r²SCAN mean Bader charges, e": {"Ir": -2.25, "Al": 2.25}}, "forms": {"as an interstitial": {"solution energy, eV": {"from O₂ gas": {"static": {"r²SCAN": 1.07, "r²SCAN+rVV10": 0.99, "PBEsol": 0.84, "RPBE": 1.17}, "with zero-point energies": {"r²SCAN": 1.12, "r²SCAN+rVV10": 1.05, "PBEsol": 0.9, "RPBE": 1.23}}, "from H₂O, leaving H₂": {"static": {"r²SCAN": 3.56, "r²SCAN+rVV10": 3.48, "PBEsol": 3.48, "RPBE": 3.54}, "with zero-point energies": {"r²SCAN": 3.36, "r²SCAN+rVV10": 3.28, "PBEsol": 3.29, "RPBE": 3.35}}}, "agreement": "r²SCAN, r²SCAN+rVV10, PBEsol and RPBE put the static solution energy from O₂ gas from 0.84 to 1.17 eV, a spread of 31% of r²SCAN's value.", "log₁₀ of the solubility in this form": {"under O₂": {"100 °C": {"r²SCAN": -19.0, "r²SCAN+rVV10": -18.0, "PBEsol": -16.0, "RPBE": -20.4}, "400 °C": {"r²SCAN": -12.4, "r²SCAN+rVV10": -11.8, "PBEsol": -10.7, "RPBE": -13.2}, "800 °C": {"r²SCAN": -9.3, "r²SCAN+rVV10": -8.9, "PBEsol": -8.2, "RPBE": -9.8}}, "under H₂O and H₂": {"100 °C": {"r²SCAN": -47.3, "r²SCAN+rVV10": -46.2, "PBEsol": -46.3, "RPBE": -47.2}, "400 °C": {"r²SCAN": -26.9, "r²SCAN+rVV10": -26.3, "PBEsol": -26.4, "RPBE": -26.9}, "800 °C": {"r²SCAN": -17.3, "r²SCAN+rVV10": -17.0, "PBEsol": -17.0, "RPBE": -17.3}}}, "r²SCAN's lowest form": {"form": "The guest lies 1.64 Å from the nearest site, which is one of Ir.", "guest's nearest atoms' distances, Å": {"Al": [1.8, 1.8], "Ir": [2.02, 2.02]}, "guest's Bader charge, e": -1.43, "guest's Bader volume, Å³": 8.9, "quanta of the guest's vibrations, meV": [54, 72, 87], "relaxation volume, Å³": 11.9, "strain energy of the fixed cell, eV": 0.08, "atoms around the guest (x y z from it, Å)": "Al -0.91 0.00 -1.55; Al -0.91 0.00 1.55; Ir 0.74 1.88 0.00; Ir 0.74 -1.88 0.00; Al 2.18 0.00 -1.48; Al 2.18 0.00 1.48; Ir -2.39 -1.56 0.00; Ir -2.39 1.56 0.00; Ir 0.67 -1.51 2.96; Ir 0.67 1.51 -2.96; Ir 0.67 -1.51 -2.96; Ir 0.67 1.51 2.96"}}, "at the Al vacancy": {"lone vacancy's formation energy, eV": {"r²SCAN": 1.42, "r²SCAN+rVV10": 1.49, "PBEsol": 1.56, "RPBE": 1.27}, "solution energy, with the making of the vacancy, eV": {"from O₂ gas": {"static": {"r²SCAN": 1.96, "r²SCAN+rVV10": 1.9, "PBEsol": 1.65, "RPBE": 1.91}, "with zero-point energies": {"r²SCAN": 1.98, "r²SCAN+rVV10": 1.91, "PBEsol": 1.67, "RPBE": 1.94}}, "from H₂O, leaving H₂": {"static": {"r²SCAN": 4.44, "r²SCAN+rVV10": 4.38, "PBEsol": 4.29, "RPBE": 4.28}, "with zero-point energies": {"r²SCAN": 4.21, "r²SCAN+rVV10": 4.15, "PBEsol": 4.06, "RPBE": 4.06}}}, "binding energy, eV": {"static": {"r²SCAN": 0.53, "r²SCAN+rVV10": 0.59, "PBEsol": 0.76, "RPBE": 0.53}, "with zero-point energies": {"r²SCAN": 0.56, "r²SCAN+rVV10": 0.62, "PBEsol": 0.79, "RPBE": 0.57}}, "agreement": "r²SCAN, r²SCAN+rVV10, PBEsol and RPBE put the static binding energy from 0.53 to 0.76 eV, a spread of 43% of r²SCAN's value.", "log₁₀ of the vacancies per host atom that would trap half of the guests": {"100 °C": {"r²SCAN": -8.4, "r²SCAN+rVV10": -9.2, "PBEsol": -11.5, "RPBE": -8.5}, "400 °C": {"r²SCAN": -5.2, "r²SCAN+rVV10": -5.6, "PBEsol": -6.9, "RPBE": -5.2}, "800 °C": {"r²SCAN": -3.7, "r²SCAN+rVV10": -3.9, "PBEsol": -4.7, "RPBE": -3.7}}, "in r²SCAN": {"form": "The guest lies 1.18 Å from the nearest site, which is one of Ir. Site with no atom of its own within 0.7 Å: Ir (1.2 Å from the guest). An atom of Ir (3.0 Å from the guest) stands on a site of Al.", "guest's nearest atoms' distances, Å": {"Al": [1.96, 1.99, 2.03, 2.03], "Ir": [2.09]}, "guest's Bader charge, e": -1.59, "guest's Bader volume, Å³": 10.8, "quanta of the guest's vibrations, meV": [33, 44, 64], "relaxation volume, Å³": 0.2, "strain energy of the fixed cell, eV": 0.0, "atoms around the guest (x y z from it, Å)": "Al -1.38 -1.38 -0.12; Al 1.40 1.40 -0.18; Al 1.43 -1.42 -0.22; Al -1.42 1.43 -0.22; Ir 0.01 0.01 -2.09; Ir -1.21 -1.21 2.44; Al 1.37 -1.40 2.61; Al -1.40 1.37 2.61; Ir 3.03 0.01 1.21; Ir 0.01 3.03 1.21; Ir 0.03 -3.12 1.17; Ir -3.12 0.03 1.17; Al 1.45 1.45 2.65; Ir 0.01 -2.95 -1.81; Ir -2.95 0.01 -1.81; Ir 2.97 0.01 -1.80; Ir 0.01 2.97 -1.80"}}, "at the Ir vacancy": {"lone vacancy's formation energy, eV": {"r²SCAN": 0.67, "r²SCAN+rVV10": 0.73, "PBEsol": 0.66, "RPBE": 0.59}, "solution energy, with the making of the vacancy, eV": {"from O₂ gas": {"static": {"r²SCAN": -1.05, "r²SCAN+rVV10": -1.13, "PBEsol": -1.17, "RPBE": -0.7}, "with zero-point energies": {"r²SCAN": -1.03, "r²SCAN+rVV10": -1.11, "PBEsol": -1.15, "RPBE": -0.68}}, "from H₂O, leaving H₂": {"static": {"r²SCAN": 1.43, "r²SCAN+rVV10": 1.36, "PBEsol": 1.47, "RPBE": 1.66}, "with zero-point energies": {"r²SCAN": 1.2, "r²SCAN+rVV10": 1.12, "PBEsol": 1.24, "RPBE": 1.44}}}, "binding energy, eV": {"static": {"r²SCAN": 2.79, "r²SCAN+rVV10": 2.85, "PBEsol": 2.67, "RPBE": 2.47}, "with zero-point energies": {"r²SCAN": 2.83, "r²SCAN+rVV10": 2.89, "PBEsol": 2.7, "RPBE": 2.5}}, "agreement": "r²SCAN, r²SCAN+rVV10, PBEsol and RPBE put the static binding energy from 2.47 to 2.85 eV, a spread of 14% of r²SCAN's value.", "log₁₀ of the vacancies per host atom that would trap half of the guests": {"100 °C": {"r²SCAN": -38.4, "r²SCAN+rVV10": -39.2, "PBEsol": -36.7, "RPBE": -34.0}, "400 °C": {"r²SCAN": -21.5, "r²SCAN+rVV10": -21.9, "PBEsol": -20.5, "RPBE": -19.0}, "800 °C": {"r²SCAN": -13.7, "r²SCAN+rVV10": -13.9, "PBEsol": -13.1, "RPBE": -12.1}}, "in r²SCAN": {"form": "The guest lies 1.16 Å from the nearest site, which is one of Ir. Site with no atom of its own within 0.7 Å: Ir (1.2 Å from the guest).", "guest's nearest atoms' distances, Å": {"Al": [2.0, 2.0, 2.0, 2.0], "Ir": [2.1]}, "guest's Bader charge, e": -1.6, "guest's Bader volume, Å³": 11.0, "quanta of the guest's vibrations, meV": [40, 40, 62], "relaxation volume, Å³": -2.5, "strain energy of the fixed cell, eV": 0.0, "atoms around the guest (x y z from it, Å)": "Al 0.21 -1.40 1.40; Al 0.21 1.40 -1.40; Al 0.21 1.40 1.40; Al 0.21 -1.40 -1.40; Ir 2.10 0.00 0.00; Ir -1.19 0.00 3.04; Ir -1.19 -3.04 0.00; Ir -1.19 0.00 -3.04; Ir -1.19 3.04 0.00; Al -2.60 1.42 1.42; Al -2.60 -1.42 -1.42; Al -2.60 -1.42 1.42; Al -2.60 1.42 -1.42; Ir 1.82 0.00 2.97; Ir 1.82 -2.97 0.00; Ir 1.82 0.00 -2.97; Ir 1.82 2.97 0.00"}}}, "notes_on_the_results": {"doubts": ["In r²SCAN, vacancies of all its elements, in the crystal's own proportions, cost only -0.02 eV each. So the real crystal is probably full of them, and the ideal one may describe it poorly."]}, "run_times": ["a perfect crystal, relaxed in r²SCAN in VASP, 4 runs (1 to 2 atoms): 28 to 86 s each on 32 vCPUs (AMD EPYC, Intel Xeon).", "a perfect crystal, relaxed in PBEsol in VASP, 3 runs (1 to 2 atoms): 27 to 42 s each on 32 vCPUs (AMD EPYC).", "a perfect crystal, relaxed in RPBE in VASP, 3 runs (1 to 2 atoms): 27 to 52 s each on 32 vCPUs (AMD EPYC).", "a perfect crystal, relaxed in r²SCAN+rVV10 in VASP, 3 runs (1 to 2 atoms): 52 to 92 s each on 32 vCPUs (AMD EPYC, Intel Xeon).", "a reference gas, relaxed in r²SCAN in VASP, with its vibrations, 3 runs (2 to 3 atoms): 197 to 478 s each on 16 vCPUs (AMD EPYC).", "a reference gas, relaxed in PBEsol in VASP, with its vibrations, 3 runs (2 to 3 atoms): 195 to 297 s each on 16 vCPUs (AMD EPYC, Intel Xeon).", "a reference gas, relaxed in RPBE in VASP, with its vibrations, 3 runs (2 to 3 atoms): 90 to 297 s each on 16 vCPUs (AMD EPYC, Intel Xeon).", "a reference gas, relaxed in r²SCAN+rVV10 in VASP, with its vibrations, 3 runs (2 to 3 atoms): 550 to 1,077 s each on 16 vCPUs (AMD EPYC).", "single points in r²SCAN and r²SCAN+rVV10 in VASP, with Bader charges by critic2, and r²SCAN's levels on the fine mesh, 8 runs (107 to 109 atoms): 1,834 to 7,033 s each on 32 vCPUs (AMD EPYC, Intel Xeon).", "a PBEsol single point in VASP, on the coarse mesh, 8 runs (107 to 109 atoms): 437 to 921 s each on 16 vCPUs (AMD EPYC, Intel Xeon).", "a RPBE single point in VASP, on the coarse mesh, 8 runs (107 to 109 atoms): 338 to 619 s each on 16 vCPUs (AMD EPYC, Intel Xeon).", "a search for forms and paths with the learned potential PET-OMat-S 1.0, which only proposes structures (109 atoms): 375 s on 8 vCPUs (Intel Xeon).", "a search for forms and paths with the learned potential PET-MAD-S 1.6, which only proposes structures (109 atoms): 909 s on 8 vCPUs (AMD EPYC).", "the choice of the next runs, with any further paths from the learned potential PET-OMat-S 1.0, 4 runs: 2 to 3 s each on 4 vCPUs (AMD EPYC).", "a r²SCAN single point in VASP, to screen a proposed structure, 11 runs (107 to 109 atoms): 409 to 915 s each on 16 vCPUs (AMD EPYC, Intel Xeon).", "a r²SCAN relaxation in VASP, with the guest's force constants, 3 runs (108 to 109 atoms): 1,287 to 2,483 s each on 32 vCPUs (AMD EPYC, Intel Xeon).", "a r²SCAN search for a saddle in VASP, with the guest's force constants and a descent to its ends, 3 runs (109 atoms): 1,112 to 2,886 s each on 32 vCPUs (AMD EPYC, Intel Xeon).", "PBEsol single points in VASP, with and without spin, 4 runs (108 to 109 atoms): 923 to 1,462 s each on 16 vCPUs (AMD EPYC, Intel Xeon).", "a search for single sites' forms with the learned potential PET-MAD-S 1.6, which only proposes structures, 2 runs (107 atoms): 294 to 433 s each on 4 vCPUs (AMD EPYC).", "a search for single sites' forms with the learned potential PET-OMat-S 1.0, which only proposes structures, 2 runs (107 atoms): 166 to 245 s each on 4 vCPUs (AMD EPYC).", "a r²SCAN relaxation in VASP, 2 runs (107 atoms): 640 to 984 s each on 32 vCPUs (AMD EPYC).", "a search for the guest's forms at a vacancy with the learned potential PET-OMat-S 1.0, which only proposes structures, 4 runs (108 atoms): 102 to 132 s each on 8 vCPUs (AMD EPYC, Intel Xeon).", "a search for the guest's forms at a vacancy with the learned potential PET-MAD-S 1.6, which only proposes structures, 2 runs (108 atoms): 149 to 214 s each on 8 vCPUs (AMD EPYC, Intel Xeon)."]}